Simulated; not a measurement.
{"formula": "Hf3Pt12Sn", "space_group": "P4/mmm", "property": "plasma frequency and Fermi velocity", "method": {"name": "r²SCAN", "program": "The DFT code and BoltzTraP2 26.3.1", "known_error": "In our tests on 28 metals, its plasma frequencies missed the measured ones by 13% in the median and were mostly too high, most of all in the magnets Fe and FeSn, at 1.7 and 2.6 times the measured."}, "notes": ["BoltzTraP2 interpolated the bands from 540 irreducible k-points. The sums over the Fermi surface are at 300 K, without spin–orbit coupling. The plasma frequency is Drude's, unscreened. All electrons are taken to have one mean free path λ, which isn't calculated. Correlations that make electrons heavier are left out."], "values": {"plasma_frequency_eV": 1.59, "rms_fermi_velocity_1e5_m_per_s": 3.59, "resistivity_times_mean_free_path_1e-16_ohm_m2": 79.2, "lowest_plasma_frequency_eV": 0.81, "highest_plasma_frequency_eV": 1.86, "resistivity_times_mean_free_path_along_best_axis_1e-16_ohm_m2": 58.9, "resistivity_times_mean_free_path_along_worst_axis_1e-16_ohm_m2": 254}, "structure": {"cell": {"a": 4.009, "c": 16.077}, "sites": [["Hf", "1a", 0, 0, 0], ["Hf", "2g", 0, 0, 0.2495], ["Pt", "1c", 0.5, 0.5, 0], ["Pt", "1d", 0.5, 0.5, 0.5], ["Pt", "2h", 0.5, 0.5, 0.2487], ["Pt", "4i", 0, 0.5, 0.1242], ["Pt", "4i", 0, 0.5, 0.3713], ["Sn", "1b", 0, 0, 0.5]], "relaxed_in": "r²SCAN", "starting_structure": "a guess, made by putting other elements into another crystal's structure, and relaxing or resizing it with learned potentials"}, "ground_state": {"method": "r²SCAN", "program": "dft", "energy_above_hull_meV_per_atom": 0, "magnetic_order": "none"}, "notes_on_the_results": {"notes": ["The plasma frequency is 1.86 eV in the ab plane and 0.81 along c, with a root mean square of 1.59. On their own k-mesh, these sums have 0.12 states per eV and atom at the Fermi level.", "The resistivity times λ is 58.9 × 10⁻¹⁶ Ω m² in the ab plane and 254 along c, with a harmonic mean of 79.2."]}, "run_times": {"this_property": ["r²SCAN single point with band energies, 7 runs (16 atoms, 196 k-points): from 7 s (bands at 40 k-points) to 94 s (bands at 320 k-points) on 16 vCPUs, summing to 5.3 min.", "BoltzTraP2, band interpolation and Boltzmann transport, 4 runs (16 atoms, 9 bands): from 3 s (40 irreducible k-points) to 7 s (540 irreducible k-points) on 4 vCPUs (AMD EPYC), summing to 16 s.", "Together these used 87 vCPU-minutes."]}}